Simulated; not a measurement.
{"formula": "La3ONTe2", "space_group": "Pnma", "property": "orbital make-up of the electronic states", "method": {"name": "r²SCAN+rVV10, with Löwdin's projections of the states", "program": "our DFT code", "known_error": "In our tests on 61 crystals, our DFT code and VASP agreed within 0.05 eV on a centre and 1 point on a share nine times in ten, but another choice of orbitals often changes a share by 10 to 60% of itself, and typically moves a centre by 0.1 eV, or by 0.3 for an early metal's d and 0.7 for a metal's p."}, "notes": ["Our DFT code projects the states on free atoms' orbitals, made orthogonal by Löwdin's method, and our own script averages over energy, so counts and shares are approximate.", "A shell's centre is the mean energy of the middle 80% of its filled states, over all its element's atoms, and its marks are the means around their 10% and 90% points. Its count includes its share of the bonds, so a formally empty shell has one too.", "What a shell has below the lowest energy that is counted, as in the 2s bands of N, O and F, is left out, so its count can be short.", "Energies are from the valence-band top, and states are counted down to −12 eV, or −17 for Te 5s. A shell may have gaps between its marks, so its centre is a mean and needn't be a level. Weight in a distant band can pull a mark far out, and the centre too.", "The shares of the highest filled and the lowest empty state are means over any states that are degenerate with them. Those within 0.3 eV can differ, since a flatter band nearby can outweigh that state.", "The rest of the states lies in shells that aren't named, such as most elements' outer s, or in no orbital, as between the atoms. Most metals' empty p shells aren't projected on, so their neighbours' counts and shares take in part of that weight.", "The d shell of La is wide enough to take in part of the neighbours' states, so its weight in the filled states can be too high.", "The f shell of La is empty in the free atom, so its count is mixed in from other states, and its weight in the filled states depends much on the projection.", "r²SCAN puts the empty f levels of La too low, so their share of the lowest empty states can be too high.", "These states are calculated without spin–orbit coupling, which would split Te 5p.", "The remaining notes are on the crystal's structure and ground state.", "The gap in r²SCAN+rVV10 is typically 20 to 30% too narrow, by our tests.", "With spin–orbit coupling a gap in r²SCAN+rVV10 is usually too narrow, so it needn't be nearer the real one than the gap without."], "caution": "The crystal's structure or ground state is in some doubt; see the notes after the results.", "structure": {"cell": {"a": 13.969, "b": 4.268, "c": 12.632}, "sites": [["La", "4c", 0.0261, 0.25, 0.1214], ["La", "4c", 0.1908, 0.25, 0.8502], ["La", "4c", 0.3941, 0.25, 0.1116], ["O", "4c", 0.0413, 0.25, 0.9321], ["N", "4c", 0.3708, 0.25, 0.2862], ["Te", "4c", 0.2749, 0.25, 0.5721], ["Te", "4c", 0.4351, 0.25, 0.8453]], "relaxed_in": "r²SCAN+rVV10", "starting_structure": "a guess, made by putting other elements into another crystal's structure, and relaxing or resizing it with learned potentials"}, "values": {"filled_shells": {"La 5d": {"electrons_per_atom": 1.6, "centre_eV": -2.39, "lower_mark_eV": -7.9, "upper_mark_eV": -0.8}, "La 4f": {"electrons_per_atom": 0.2, "centre_eV": -1.39, "lower_mark_eV": -4.3, "upper_mark_eV": -0.3}, "O 2p": {"electrons_per_atom": 4.7, "centre_eV": -3.06, "lower_mark_eV": -3.6, "upper_mark_eV": -1.8}, "N 2p": {"electrons_per_atom": 3.8, "centre_eV": -1.24, "lower_mark_eV": -2.2, "upper_mark_eV": -0.4}, "Te 5s": {"electrons_per_atom": 1.7, "centre_eV": -9.87, "lower_mark_eV": -10.2, "upper_mark_eV": -9.6}, "Te 5p": {"electrons_per_atom": 4.6, "centre_eV": -1.46, "lower_mark_eV": -2.6, "upper_mark_eV": -0.4}}, "shares_within_0.3_eV_of_the_valence_band_top_percent": {"Te 5p": 56, "N 2p": 25, "La 4f": 7, "La 5d": 7, "O 2p": 2, "the rest": 4}, "shares_within_0.3_eV_of_the_conduction_band_bottom_percent": {"La 5d": 79, "Te 5p": 8, "La 4f": 5, "N 2p": 1, "O 2p": 1, "the rest": 6}, "shares_of_the_highest_filled_state_percent": {"Te 5p": 82, "La 4f": 7, "La 5d": 4, "N 2p": 4, "O 2p": 2, "the rest": 1}, "shares_of_the_lowest_empty_state_percent": {"La 5d": 80, "Te 5p": 9, "La 4f": 3, "N 2p": 2, "O 2p": 1, "the rest": 5}}, "ground_state": {"method": "r²SCAN+rVV10", "program": "our DFT code", "energy_above_hull_meV_per_atom": 12, "magnetic_order": "none"}, "notes_on_the_results": {"notes": ["The remaining notes are on the crystal's structure and ground state.", "The ground state's band edges weren't searched for again with spin–orbit coupling, so its gap with that may be too wide."]}, "run_times": {"this_property": ["Our DFT code, r²SCAN+rVV10 single point with density of states (28 atoms, 54 k-points, 260-point k-mesh for the density of states): 1.8 min on 16 vCPUs (AMD EPYC)."]}}